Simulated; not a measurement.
{"formula": "Gd6RuCl10", "space_group": "P-1", "property": "altermagnetism and spin splitting", "method": {"name": "r²SCAN+rVV10", "program": "dft", "known_error": "Its classing of a given order agreed with a second analysis for all 137 antiferromagnets in our tests, so it is as sure as the calculated order and structure."}, "notes": ["The remaining notes are on the crystal's structure and ground state.", "Without a U, the gap in r²SCAN+rVV10 of a compound with moments on an open d shell can be several times too narrow.", "r²SCAN+rVV10 can choose the wrong magnetic order, or give one to a crystal that really has none."], "caution": "The crystal's structure or ground state is in some doubt; see the notes after the results.", "values": {"is_altermagnet": false, "largest_spin_moment_within_a_sphere_μB": 7.06}, "structure": {"cell": {"a": 7.119, "b": 8.821, "c": 8.771, "alpha": 110.85, "beta": 97.15, "gamma": 107.79}, "sites": [["Gd", "2i", 0.0168, 0.6829, 0.889], ["Gd", "2i", 0.1357, 0.0492, 0.7503], ["Gd", "2i", 0.3899, 0.1577, 0.2052], ["Ru", "1a", 0, 0, 0], ["Cl", "2i", 0.0993, 0.3727, 0.8362], ["Cl", "2i", 0.1852, 0.7276, 0.6297], ["Cl", "2i", 0.2585, 0.0763, 0.4587], ["Cl", "2i", 0.3819, 0.4794, 0.2892], ["Cl", "2i", 0.4447, 0.8238, 0.0756]], "relaxed_in": "r²SCAN+rVV10", "starting_structure": "a guess, made by putting other elements into another crystal's structure, and relaxing or resizing it with learned potentials"}, "ground_state": {"method": "r²SCAN+rVV10", "program": "dft", "energy_above_hull_meV_per_atom": 0, "magnetic_order": "antiferromagnetic"}, "notes_on_the_results": {"notes": ["In the calculated order, spins are parallel out to 3.92 Å, and opposed in all of the Gd2–Gd2 pairs at 4.23 Å and in all of the Gd1–Gd1 pairs at 4.29 Å. An element's sites are numbered as they come in the structure. The real crystal's pattern can be another.", "It isn't an altermagnet, since a translation takes one spin's atoms to the other's, which makes the two spins' bands the same at every k-point. None of the orders that were searched is one.", "The remaining notes are on the crystal's structure and ground state.", "The ground state leaves out spin–orbit coupling, which is strong on Ru, and can change or remove the moments, and with them the order and any gap."]}}